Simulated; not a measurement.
{"series": "Local modes of N_O–v_O(+3) across hosts", "what_changes": "the host", "about": "These values are gathered from the members' own records, and the series may have further members that aren't given here. A pair of members is compared in the methods that have both. The methods disagree on it if two put it in opposite orders, each by more than any stated margin, and it's otherwise too close to tell if one is within that margin. Signs are counted likewise. A percentage is null where the mean size is within the margin. Agreement between methods doesn't show that they're right.", "quantities": [{"quantity": "the harmonic wavenumber of the highest local vibrational mode of the defect's light atoms and their neighbours, in cm⁻¹", "methods_and_checks": ["Plane-wave PAW DFT in VASP, by finite displacements, in cells of 64 to 224 sites. Each method relaxes the defect itself, on one fixed lattice. A mode counts as local only outside the host's phonon bands, so a defect with none may still vibrate faster than one whose mode lies in a gap between them. Another method's value is for the mode that is highest in r²SCAN, though it may not be that method's own highest. It's r²SCAN's value times their ratio, which may be from a smaller cell or fewer k-points. A small v is a vacancy. For modes of heavier atoms, r²SCAN passed a check against 45 measured lines in semiconductors, with none in an oxide. It found no mode for one. Its harmonic values of the rest were 2.0% off on average and 9% at worst, and its changes between defects in one host were 8% off, with the right sign in 269 of the 270 that were over 3%. HSE06 was about 2% off, and PBEsol and RPBE 3 to 4% too low."], "members": [{"member": "Hf₀.₅Zr₀.₅O₂ in hafnia's polar orthorhombic form, with Hf and Zr in alternate (001) planes", "note": "In r²SCAN it lies 6% above the host's phonon bands, but so near them that the longest longitudinal optical waves, which the cell lacks, may reach it. The light atom with the largest share is N (52%), which is nearest to O at 1.51 Å and Hf at 2.17 Å.", "r²SCAN": 830.0, "HSE06": 891.0, "PBEsol": 841.0, "RPBE": 815.0}, {"member": "hafnon, HfSiO₄", "note": "In r²SCAN it lies in the gap between the host's phonon bands, from 681 to 877 cm⁻¹. The light atom with the largest share is N (29%), which is nearest to O at 1.57 Å and Si at 1.81 Å.", "r²SCAN": 772.0, "HSE06": 830.0, "PBEsol": 777.0, "RPBE": 755.0}, {"member": "monoclinic HfO₂", "note": "In r²SCAN no such mode was found."}, {"member": "polar orthorhombic HfO₂", "note": "In r²SCAN it lies 6% above the host's phonon bands, but so near them that the longest longitudinal optical waves, which the cell lacks, may reach it. The light atom with the largest share is N (53%), which is nearest to O at 1.52 Å and Hf at 2.17 Å.", "r²SCAN": 830.0, "HSE06": 889.0, "PBEsol": 838.0, "RPBE": 815.0}, {"member": "rhombohedral LaAlO₃", "note": "In r²SCAN it lies 4% above the host's phonon bands, but so near them that the longest longitudinal optical waves, which the cell lacks, may reach it. The light atom with the largest share is N (22%), which is nearest to O at 1.63 Å and Al at 1.86 Å. The defect has another mode, which lies higher and above the bands, but has no value here.", "r²SCAN": 800.0, "HSE06": 801.0, "PBEsol": 777.0, "RPBE": 789.0}, {"member": "α-Al₂O₃", "note": "In r²SCAN it lies 19% above the host's phonon bands. The light atom with the largest share is N (80%), which is nearest to O at 1.56 Å and Al at 1.80 Å.", "r²SCAN": 1040.0, "HSE06": 1039.0, "PBEsol": 1004.0, "RPBE": 1015.0}], "agreement": {"margin": 10.0, "all methods": {"on_each_member's_sign": {"agree": 5, "disagree": 0}, "on_each_pair's_order": {"agree": 8, "disagree": 1, "too_close_to_tell": 1}}, "HSE06 against r²SCAN": {"on_each_member's_sign": {"agree": 5, "disagree": 0}, "on_each_pair's_order": {"agree": 8, "disagree": 1, "too_close_to_tell": 1}, "mean_difference": 35.6, "mean_absolute_difference_as_percent_of_the_mean_size": 4.2, "mean_absolute_difference_in_changes_between_members_as_percent_of_their_mean_size": 32.2}, "PBEsol against r²SCAN": {"on_each_member's_sign": {"agree": 5, "disagree": 0}, "on_each_pair's_order": {"agree": 8, "disagree": 0, "too_close_to_tell": 2}, "mean_difference": -7.0, "mean_absolute_difference_as_percent_of_the_mean_size": 1.9, "mean_absolute_difference_in_changes_between_members_as_percent_of_their_mean_size": 22.1}, "RPBE against r²SCAN": {"on_each_member's_sign": {"agree": 5, "disagree": 0}, "on_each_pair's_order": {"agree": 9, "disagree": 0, "too_close_to_tell": 1}, "mean_difference": -16.6, "mean_absolute_difference_as_percent_of_the_mean_size": 1.9, "mean_absolute_difference_in_changes_between_members_as_percent_of_their_mean_size": 5.3}}}]}